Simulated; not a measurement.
{"reaction": "InCl3 + SiHCl → In(SiHCl2)Cl2", "what": "Insertion in the gas: SiHCl inserts into the In–Cl bond.", "about": "One reaction of two uncharged molecules in the gas. The first is a precursor for atomic layer or chemical vapour deposition, a fragment of one or the product of its earlier exchanges, and the other a co-reactant, etchant, by-product or radical that it may meet. Such reactions run where doses overlap, and are only analogues of those on a surface. The reaction was listed by rule, so the same pair may react faster in another way, and its molecules may never have been made. Each is taken as a monomer, though some, such as BH3 and many of Al's, dimerise. Formulas show which atoms are joined, and no multiple bonds.", "method": {"program": "PySCF 2.15.1, in Gaussian basis sets with density fitting. Elements beyond Kr have scalar-relativistic core potentials, and lighter ones no relativity.", "search": "The learned potential OrbMol-v2 searched each molecule's shapes, conformers and spins. It sought the path from random guesses with the bonds half made, and by drawing the free molecules together, and followed each saddle down on both sides. Isomers of one complex are taken to interconvert freely.", "structures": "The lowest few forms of each molecule and the lowest path's saddles were relaxed in ωB97X-D3(BJ), in def2-TZVP with def2-SVP on C and H. So were that path's intermediates, and the reactants' complex and the deepest one where the potential binds them by over 34 kJ/mol, in one whole spin. That functional also gave the harmonic vibrations (by finite differences), the dipoles, the Mayer bond orders and the Hirshfeld charges, whose free atoms are spherical, spin-restricted Hartree–Fock ones.", "energies": "Single points on those structures in def2-TZVPD, with no counterpoise correction. ωB97M-V is the main method, and each molecule has the spin that is lowest in it. Open shells are unrestricted, and so is a singlet saddle, pair's complex or molecule with a partly filled d shell, where ωB97X-D3(BJ) finds that lower. Those states were tested for stability only in that functional, from which the others start. The d⁰ molecules of Cr, Ru and Os were tested too, unless a doubt says otherwise, but are taken as open shells only where all four functionals prefer that by 8 kJ/mol or more, since exact exchange favours it. Other singlet molecules are restricted and untested. r²SCAN has no exact exchange, and usually puts barriers too low. Spin–orbit coupling is left out, but for the levels of free O, OH and halogen atoms, which are from separate first-order PBE0 runs in our DFT code.", "CCSD(T)": "On restricted Hartree–Fock orbitals with a frozen core, in def2-TZVPP, plus MP2's change on going to def2-QZVPP. It isn't extrapolated to a complete basis. Transition metals' outer s and p shells, and the d shells of Ga to Br and In to I, are correlated in these valence bases with no counterpoise correction, which overbinds their saddles and complexes (by up to 26 kJ/mol, or 39%, in a few tests in MP2).", "thermal_terms": "Ideal gases at 1 bar, of rigid rotors with unscaled harmonic vibrations, each in one conformer. The entropy of modes under about 100 cm⁻¹ is damped by Grimme's formula. All the methods share these terms.", "rates": "Transition-state theory from the free reactants over each saddle, with Eckart's tunnelling. That is in series with their meeting, as hard spheres 5 Å across, and with the products' parting, by detailed balance with such a meeting (or for a single product, with its falling apart at kT/h). They're forward rates, in the limit of high pressure, with any complex in a steady state. An error of 10 kJ/mol changes one eightfold at 300 °C. The shared entropies' error can be tenfold too, and isn't in the spread."}, "known_errors": ["Against measurements on small molecules, ωB97M-V missed three of our five marks. Its reaction enthalpies are off by 7 kJ/mol on average (8%) in 27 cases with no transition metal, which passed, and by 20 (24%) in 14 with one, which missed. Its 16 rates of abstraction are off threefold on average, which passed. Its 12 other rates are off twentyfold, and their changes between like cases by 106%, which missed. The worst are its only two of transition metals: Ti(NMe2)4 with NH3 is ten million times too slow, for no known reason, and Fe(CO)4 with H2, which changes spin, 20,000 times too fast. Its 20 activation energies are off by 7 kJ/mol (42%), which missed. In that order CCSD(T), which lacks that Ti case, is off by 6%, 16%, elevenfold, eightfold and 21%. Four more cases have no calculated rate. Nearly all the rates are of silanes and germanes, and none is of Mo, W, Ru, Rh or Ir, nor of an exchange between centres, a silylation, an addition to an oxo or a transfer of O.", "In 47 random cases with a rate, most of them small, a separate search from other random starts gave one over ten times higher in 1 (2%), by 300,000 times, and over ten times lower in 2.", "DFT refines only the potential's lowest saddle for a stage, unless that fails. "], "molecules": {"InCl3": {"spin": "singlet", "reacting_bonds": ["In–Cl 2.28 Å, order 1.06"], "charges_e": ["In +0.67"], "dipole_D": 0.01, "symmetry_number": 6}, "SiHCl": {"spin": "singlet", "dipole_D": 1.05, "symmetry_number": 1}, "In(SiHCl2)Cl2": {"spin": "singlet", "reacting_bonds": ["In–Si 2.52 Å, order 0.88", "Si–Cl 2.04 Å, order 1.18"], "charges_e": ["In +0.51", "Si +0.23"], "dipole_D": 2.81, "symmetry_number": 1}}, "the_parted_bond_in_the_product": "In–Cl 3.69 Å, order 0.04", "reaction_enthalpy_at_298_K_kJ_mol": {"ωB97M-V": -206.5, "PW6B95-D3(BJ)": -216.2, "PBE0-D3(BJ)": -229.7, "r²SCAN-D4": -232.9, "CCSD(T)": -208.4, "range": "26.4 kJ/mol, 12% of their mean size", "signs": "agree"}, "of_which_zero_point_kJ_mol": 10.9, "reaction_entropy_at_298_K_J_mol_K": -154.2, "ωB97M-V_reaction_free_energy_at_1_bar_kJ_mol": {"100 °C": -148.1, "200 °C": -131.6, "300 °C": -115.2, "400 °C": -98.7}, "paths": [{"whole_spin": "singlet", "tries": 64, "path": "The lowest found. A lower one may exist.", "stages": [{"no_barrier": "On the potential the free reactants can fall together into the product with no barrier. ωB97X-D3(BJ) single points at 26 places on that approach, from +0 to -248 kJ/mol over those molecules in their lowest spins, show none over 4 kJ/mol, though one between two of them wouldn't show, and that functional and basis tend to bind more than ωB97M-V does."}], "lowest_complexes_found": [{"what": "the reactants' complex", "enthalpy_over_the_free_reactants_at_298_K_kJ_mol": {"ωB97M-V": -100.9, "PW6B95-D3(BJ)": -102.8, "PBE0-D3(BJ)": -106.5, "r²SCAN-D4": -106.6, "range": "5.7 kJ/mol, 5% of their mean size", "signs": "agree"}, "entropy_at_298_K_J_mol_K": -162.1, "parting": ["In–Cl 2.46 Å, order 0.54"], "forming": ["In–Si 3.30 Å, order 0.04", "Si–Cl 2.33 Å, order 0.69"], "other_bonds_between_the_two": ["In–Cl 2.47 Å, order 0.54"], "charge_on_the_first_reactants_atoms_e": 0.01}]}], "rates": {"no_saddle": "The methods enter only by the reaction's free energy, so their agreement says nothing of the rate's error.", "°C": [100, 200, 300, 400], "log10_rate_constant_cm3_per_molecule_and_s": {"hard spheres": [-9.5, -9.5, -9.4, -9.4]}, "ωB97M-V_log10_chance_per_collision": [0.0, 0.0, 0.0, 0.0], "ωB97M-V_limited_at_300_°C_by": "the reactants' meeting, so this is only a ceiling, and the need to line up can make the real rate far lower"}, "doubts": ["A single product has to lose its energy in collisions, so at a reactor's low pressure the rate can be far lower, or the product may fall apart in another way."], "run_times": ["search over shapes, conformers and spins, with the learned potential OrbMol-v2, 3 runs (3 to 7 atoms): 13 to 19 s each on 4 vCPUs (AMD EPYC).", "ωB97X-D3(BJ) relaxations and vibrations, and single points in four functionals, in PySCF, 2 runs (4 to 7 atoms): 74 to 671 s each on 8 vCPUs (AMD EPYC, Intel Xeon).", "ωB97X-D3(BJ) relaxations and vibrations, and single points in four functionals, in PySCF (3 atoms): 33 s on 4 vCPUs (AMD EPYC).", "search for a reaction's path, with the learned potential OrbMol-v2 (7 atoms): 142 s on 16 vCPUs (AMD EPYC).", "ωB97X-D3(BJ) single points along a path, in PySCF (7 atoms): 230 s on 8 vCPUs (AMD EPYC).", "ωB97X-D3(BJ) relaxation of a complex, its vibrations, and single points in four functionals, in PySCF (7 atoms): 377 s on 8 vCPUs (AMD EPYC).", "CCSD(T) in a triple-zeta basis, and MP2 in that and a quadruple-zeta one, in PySCF (4 atoms): 120 s on 8 vCPUs (AMD EPYC).", "CCSD(T) in a triple-zeta basis, and MP2 in that and a quadruple-zeta one, in PySCF (3 atoms): 40 s on 4 vCPUs (AMD EPYC).", "CCSD(T) in a triple-zeta basis, and MP2 in that and a quadruple-zeta one, in PySCF (7 atoms): 679 s on 16 vCPUs (AMD EPYC)."]}